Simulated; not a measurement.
{"material": "R3c BiFeO₃(11-20) on P-4m2 InGaP₂(112) [zincblende (110)]", "family": "junctions of semiconductors and insulators", "design": {"substrate": "InGaP2", "film": "BiFeO3", "fit": 1}, "method": "One abrupt interface between two stoichiometric slabs in vacuum, at 0 K, with the film strained to the substrate. Indices are on the axes of each space group's standard setting. Each crystal was relaxed beforehand in r²SCAN+rVV10 in VASP. The learned potential PET-MAD ranked its faces and endings, and with D3 chose the arrangement, and but for magnetic metals and some other magnets set the film's thinning and inner displacements and each slab's far face, which DFT holds as they are. r²SCAN+rVV10 in our DFT code (PAW, 480 eV, dipole correction) relaxed up to 6 Å on each side of the interface, and the same atoms of each slab alone, for up to three pairs of endings. The values are those of the pair with the highest work of separation less the cost of its two cuts, which is the potential's less what the bare slabs gain in DFT. That pair's bare film is then compared, by its shape, with a table, made once beforehand, of the substrates that this library's calculations relaxed for the same cut of its face. Here the most like of them lies clearly above the lowest in a cell that tiles this one, of those with no more paired anions. So the film is also started from that lowest slab, strained to fit, and relaxed and run in the same way as the search's. It ends 0.27 J/m² lower, so the work of separation, the film's bare levels and the dipole are that film's. The field that carries the film's band edges to the interface in the joined cell is still fitted with the search's own film. Band edges are those of the unstrained bulk crystals in HSE06, plus any spin–orbit shift, lined up by the atoms' potentials in each slab's middle, and followed to the interface along any field there. The spin–orbit shifts of InGaP₂ are from r²SCAN in VASP.", "check_against_measurements": {"summary": "The valence offsets were compared with published measurements on 103 pairs, whatever face was measured, and the conduction offsets on 40, many of them derived from measured gaps. They were 0.91 and 0.93 eV off (root mean square). Half of the valence offsets were within 0.38 eV, but 19 missed by over 1 eV, and the worst by 3.9 eV. Sorted afterwards, those with a face that is said to be made neutral by a partly filled plane, or with a warning of a field, did no better than predicting no change, and those with a gap of over 6 eV were about 1.2 eV off. The work and the dipole are unchecked. About a fifth of the library was added after this comparison: most of its magnets, ordered alloys and semimetals, every crystal of over 24 atoms, and those with Pr, Nd or a noble gas.", "properties": {"valence offset": {"bar": "missed, with a mean error in a change of 0.92 eV, against a bar of 0.35 and 1.76 for predicting no change", "least_change_taken_as_resolved": "0.95 eV"}, "conduction offset": {"bar": "missed, with a mean error in a change of 0.70 eV, against a bar of 0.35 and 1.42 for predicting no change", "least_change_taken_as_resolved": "0.95 eV"}}}, "known_limit": "Our DFT code often warns that a k-mesh, which is shifted off Γ, lacks the crystal's symmetry. For 107 bulk crystals with that warning, the HSE06 gaps were within 0.1 eV of VASP's. Its effect on the slabs is untested.", "warnings": ["HSE06 can miss a magnet's gap by over 1 eV. It makes those of iron(III)'s and chromium(III)'s oxides too wide, and those of manganese(II)'s compounds too narrow.", "InGaP₂ is a small ordered cell, which stands for a crystal whose mixed atoms are usually disordered. Its gap and band edges may differ from a random one's by a few tenths of an eV.", "Nothing tests how far the two crystals would react in time, or whether this interface could be grown. Other faces, endings or oxygen contents can give very different values."], "caution": "Some of these results are doubtful; see the notes after them.", "substrate": {"formula": "InGaP2", "space_group": "P-4m2", "lattice_lengths_A": [3.985, 3.985, 5.709], "face": "(112)", "cells_in_the_ending": 1, "outer_planes_before_relaxing": "InGaP₂, InGaP₂ at 2.1 Å", "on_the_relaxed_bare_face": "each element's outermost atom lies at a depth of 0.0 Å for P, 0.7 Å for In and 0.8 Å for Ga", "hse06_gap_eV": 1.78, "r2scan_rvv10_gap_without_spin_orbit_coupling_eV": 1.39, "spin_orbit_coupling_included": true, "bare_ionisation_energy_eV": 5.57, "bare_electron_affinity_eV": 3.79}, "film": {"formula": "BiFeO3", "space_group": "R3c", "lattice_lengths_A": [5.558, 5.558, 13.717], "face": "(11-20)", "cells_in_the_ending": 1, "outer_planes_before_relaxing": "O, O at 0.4 Å, O at 1.3 Å, Bi₂Fe₂ at 1.7 Å (the cut goes through a plane of O₂, and leaves it partly filled, with O)", "on_the_relaxed_bare_face": "each element's outermost atom lies at a depth of 0.0 Å for O, 0.5 Å for Bi and 1.1 Å for Fe", "space_group_note": "The group is that without the spins. The cell was relaxed in a magnetic order of lower symmetry.", "note": "The lattice lengths are the unstrained crystal's, and the bare levels the strained film's.", "hse06_gap_eV": 3.37, "r2scan_rvv10_gap_without_spin_orbit_coupling_eV": 1.89, "spin_orbit_coupling_included": false, "bare_ionisation_energy_eV": 6.23, "bare_electron_affinity_eV": 2.85}, "fit": "1 cell of BiFeO₃(11-20) on 1 of InGaP₂(112), with [1-10-1] along [1-10], in 45.2 Å² and 114 atoms; the film is strained by +1.9% and +0.8% in the plane and −1.2% along its normal", "values": {"valence_offset_eV": -1.58, "conduction_offset_eV": 0.01, "work_of_separation_J_per_m2": 1.21, "shortest_distance_across_A": 1.86, "interface_dipole_eV": -0.92, "alignment": "between types I and II, as the two conduction edges are nearly level"}, "standard_errors": {}, "definitions": {"valence_offset_eV": "The film's valence edge less the substrate's.", "conduction_offset_eV": "The film's conduction edge less the substrate's.", "work_of_separation_J_per_m2": "The energy to part the interface into two relaxed slabs, with the film still strained.", "shortest_distance_across_A": "The shortest distance between an atom of the substrate and one of the film.", "interface_dipole_eV": "How far joining raises the film's levels against the substrate's, from where a common vacuum level puts them."}, "search": ["the learned potential PET-MAD, with D3's dispersion, relaxed 96 placings of 3 pairs of endings, and has a work of separation of 1.36 J/m² for this one, against its own bare slabs", "InGaP₂ ends, before relaxing and in one cell of its face, in InGaP₂, InGaP₂ at 2.1 Å", "BiFeO₃ ends, before relaxing and in one cell of its face, in O, O at 0.4 Å, O at 1.3 Å, Bi₂Fe₂ at 1.7 Å (the cut goes through a plane of O₂, and leaves it partly filled, with O)", "InGaP₂'s indices are on its ordered cell's axes, and its (112) is the (110) face of its parent zincblende", "the potential has no spin, and was given Ga in place of Fe"], "other_endings": ["with BiFeO₃ ending in O, O at 0.4 Å, O at 1.1 Å, Bi₂Fe₂ at 1.5 Å (the cut goes through a plane of O₃, and leaves it partly filled, with O), the search's own cells rank 0.17 J/m² behind in the same DFT, and that pair was taken no further", "with BiFeO₃ ending in O₂, O at 0.9 Å, Bi₂Fe₂ at 1.3 Å, O at 1.7 Å (the cut goes through a plane of O₃, and leaves it partly filled, with O₂), the search's own cells rank 0.18 J/m² behind in the same DFT, and that pair was taken no further"], "bonding": "shortest distance across 1.86 Å (O–Ga, the film's atom first); contacts within 1.17 times their covalent radii and 0.7 Å of both atoms' shortest: O–Ga 2.2 per nm² at 1.86 Å, O–In 4.4 per nm² at 2.28–2.37 Å, Bi–P 4.4 per nm² at 2.70–2.84 Å", "magnetism": ["bulk BiFeO₃ is antiferromagnetic, with 4.0 µB on Fe, which came lowest from 6 collinear starts in VASP's r²SCAN before it was relaxed, by 89 meV for each magnetic atom; longer and non-collinear orders weren't tried, and the real crystal's may differ", "in our DFT code's spheres, which differ from VASP's, its magnetic atoms nearest the interface have 3.6 µB on Fe, against 3.5 to 3.6 µB on Fe at the bare face; inside the slab they have 3.7 µB on Fe", "BiFeO₃'s cells are counted as magnetic ones, and its slab's moments needn't cancel", "BiFeO₃'s edges leave out spin–orbit coupling", "with spins started as in the bulk, the joined cell has 0.0 µB, and its parts 0.0"], "moments_of_the_structures_atoms_bohr_magnetons": [0.0, -0.0, -0.0, -0.0, -0.0, 0.0, 0.0, -0.0, -0.0, 0.0, -0.0, 0.0, -0.0, 0.0, 0.0, -0.0, 0.0, -0.0, 0.0, -0.0, 0.0, 0.0, 0.0, -0.0, -0.0, 0.0, -0.0, 0.0, -0.0, 0.0, 0.0, 0.0, 0.0, -0.0, 0.0, 0.0, 0.0, 0.0, 0.0, -0.0, -0.01, 0.0, -0.0, 0.01, 0.15, -0.22, -0.03, 0.0, -0.0, 3.6, -3.48, 0.12, 0.0, 0.09, -0.07, -0.08, -0.08, 0.0, 0.0, 3.73, -3.7, 0.08, 0.08, 0.06, -0.09, -0.08, -0.07, 0.0, 0.0, 3.72, -3.74, 0.08, 0.06, 0.07, -0.06, -0.07, -0.07, -0.0, 0.0, 3.74, -3.74, 0.07, 0.07, 0.06, -0.06, -0.06, -0.07, -0.0, 0.0, 3.72, -3.72, 0.07, 0.06, 0.09, -0.06, -0.07, -0.06, -0.0, 0.0, 3.71, -3.74, 0.08, 0.1, 0.01, -0.11, -0.04, -0.04, -0.0, 0.0, 3.65, -3.58, 0.09, 0.13, -0.16], "structure": {"cell_A": [[5.635, 0.0, 0.0], [0.0, 8.022, 0.0], [0.0, 0.0, 53.76]], "symbols": "P In Ga P P In Ga P P In Ga P P In Ga P P In Ga P P In Ga P P In Ga P P In Ga P P In Ga P P In Ga P P In Ga P O O O Bi Bi Fe Fe O O O O O O Bi Bi Fe Fe O O O O O O Bi Bi Fe Fe O O O O O O Bi Bi Fe Fe O O O O O O Bi Bi Fe Fe O O O O O O Bi Bi Fe Fe O O O O O O Bi Bi Fe Fe O O O", "substrate_atoms": 44, "positions_from_the_learned_potential_A": [[4.18, 1.66, 6.58], [5.26, 3.82, 7.24], [5.23, 7.75, 7.31], [3.95, 5.89, 6.73], [1.4, 7.71, 8.8], [2.82, 1.78, 8.76], [2.81, 5.79, 8.83], [1.41, 3.87, 8.98], [4.22, 5.73, 10.78], [5.62, 7.84, 10.9], [5.62, 3.8, 10.9], [4.18, 1.89, 10.93], [1.41, 3.74, 12.79], [2.82, 5.83, 12.88], [2.82, 1.82, 12.88], [1.41, 7.92, 12.96], [4.23, 1.76, 14.8], [-0.0, 3.85, 14.88], [-0.0, 7.86, 14.88], [4.23, 5.95, 14.97], [1.41, 7.8, 16.8], [2.82, 1.87, 16.89], [2.82, 5.89, 16.89], [1.41, 3.97, 16.97], [4.23, 5.83, 18.81], [-0.0, 7.92, 18.89], [-0.0, 3.91, 18.89], [4.23, 1.99, 18.98], [1.41, 3.85, 20.82], [2.82, 5.94, 20.9], [2.82, 1.93, 20.9], [1.41, 0.01, 20.98], [4.2, 1.86, 22.83], [5.61, 3.94, 22.88], [0.0, 7.99, 22.92], [4.24, 6.06, 22.97], [1.43, 7.92, 24.84], [2.84, 1.98, 24.97], [2.81, 6.0, 24.86], [1.44, 4.08, 24.9], [4.07, 5.93, 26.8], [0.07, 7.92, 26.97], [5.63, 4.17, 26.73], [4.4, 2.13, 26.97], [2.01, 0.71, 46.97], [1.03, 5.28, 47.18], [5.51, 2.7, 46.45], [3.29, 2.55, 46.01], [2.34, 6.69, 46.32], [0.51, 1.06, 45.81], [0.15, 4.5, 45.82], [0.46, 7.26, 45.42], [4.11, 4.54, 44.92], [1.75, 1.65, 44.5], [4.35, 1.29, 44.62], [1.3, 4.82, 44.32], [2.73, 6.99, 43.58], [0.54, 6.77, 43.16], [0.59, 2.85, 43.03], [3.09, 4.94, 43.28], [3.07, 0.85, 43.24], [2.78, 3.11, 42.71], [1.22, 0.88, 42.05], [4.43, 5.37, 41.95], [1.61, 5.35, 41.71], [4.02, 0.9, 41.57], [5.55, 3.02, 40.82], [3.29, 2.71, 40.47], [3.29, 6.72, 40.45], [0.17, 0.91, 40.44], [0.17, 4.92, 40.47], [5.55, 7.03, 40.1], [4.02, 4.92, 39.34], [1.61, 1.34, 39.21], [4.43, 1.34, 38.96], [1.2, 4.91, 38.83], [2.73, 7.03, 38.07], [0.48, 6.72, 37.72], [0.48, 2.7, 37.7], [2.99, 4.92, 37.7], [2.99, 0.91, 37.72], [2.73, 3.02, 37.35], [1.2, 0.9, 36.59], [4.43, 5.35, 36.46], [1.61, 5.35, 36.22], [4.02, 0.9, 36.08], [5.55, 3.02, 35.33], [3.29, 2.71, 34.98], [3.29, 6.72, 34.96], [0.17, 0.91, 34.95], [0.17, 4.92, 34.98], [5.55, 7.03, 34.61], [4.02, 4.92, 33.85], [1.63, 1.33, 33.81], [4.43, 1.32, 33.44], [1.27, 4.96, 33.43], [2.73, 7.06, 32.54], [0.52, 6.77, 32.34], [0.47, 2.76, 32.44], [2.98, 4.88, 32.18], [2.97, 0.97, 32.21], [2.68, 2.99, 31.99], [1.11, 0.85, 31.36], [4.27, 5.31, 30.66], [1.56, 5.37, 30.86], [3.79, 0.86, 30.43], [5.49, 2.86, 30.13], [2.86, 2.59, 29.11], [3.24, 6.8, 29.38], [0.11, 1.01, 29.79], [0.22, 4.66, 29.79], [5.37, 7.31, 29.08], [1.5, 1.07, 28.45], [1.08, 4.52, 28.19]], "relaxed_positions_A": [[4.18, 1.66, 6.58], [5.26, 3.82, 7.24], [5.23, 7.75, 7.31], [3.95, 5.89, 6.73], [1.4, 7.71, 8.8], [2.82, 1.78, 8.76], [2.81, 5.79, 8.83], [1.41, 3.87, 8.98], [4.22, 5.73, 10.78], [5.62, 7.84, 10.9], [5.62, 3.8, 10.9], [4.18, 1.89, 10.93], [1.41, 3.74, 12.79], [2.82, 5.83, 12.88], [2.82, 1.82, 12.88], [1.41, 7.92, 12.96], [4.23, 1.76, 14.8], [0.0, 3.85, 14.88], [0.0, 7.86, 14.88], [4.23, 5.95, 14.97], [1.41, 7.8, 16.8], [2.82, 1.87, 16.89], [2.82, 5.89, 16.89], [1.41, 3.97, 16.97], [4.23, 5.83, 18.81], [0.0, 7.92, 18.89], [0.0, 3.91, 18.89], [4.23, 1.99, 18.98], [1.41, 3.85, 20.82], [2.82, 5.94, 20.9], [2.82, 1.93, 20.9], [1.41, 0.01, 20.98], [4.21, 1.85, 22.83], [5.6, 3.93, 22.86], [0.01, 7.98, 22.92], [4.25, 6.06, 22.98], [1.42, 7.9, 24.86], [2.85, 1.96, 24.97], [2.81, 5.99, 24.86], [1.46, 4.06, 24.87], [4.08, 5.89, 26.82], [0.05, 7.9, 27.0], [5.67, 4.13, 26.72], [4.4, 2.12, 26.98], [2.02, 0.7, 47.02], [1.03, 5.28, 47.23], [5.52, 2.7, 46.5], [3.29, 2.55, 46.06], [2.34, 6.69, 46.36], [0.51, 1.05, 45.85], [0.15, 4.5, 45.87], [0.46, 7.25, 45.47], [4.11, 4.53, 44.96], [1.75, 1.64, 44.54], [4.36, 1.29, 44.66], [1.3, 4.82, 44.36], [2.74, 6.99, 43.62], [0.54, 6.77, 43.2], [0.59, 2.85, 43.08], [3.1, 4.94, 43.33], [3.07, 0.85, 43.28], [2.78, 3.11, 42.75], [1.23, 0.88, 42.1], [4.43, 5.36, 42.0], [1.62, 5.35, 41.75], [4.02, 0.9, 41.62], [5.55, 3.02, 40.86], [3.3, 2.71, 40.51], [3.3, 6.71, 40.49], [0.17, 0.91, 40.49], [0.18, 4.92, 40.52], [5.55, 7.03, 40.14], [4.02, 4.91, 39.38], [1.61, 1.34, 39.25], [4.43, 1.34, 39.01], [1.2, 4.91, 38.87], [2.73, 7.03, 38.12], [0.48, 6.72, 37.77], [0.48, 2.7, 37.75], [2.99, 4.92, 37.74], [2.99, 0.91, 37.77], [2.73, 3.02, 37.4], [1.2, 0.9, 36.64], [4.43, 5.35, 36.51], [1.62, 5.35, 36.26], [4.02, 0.9, 36.13], [5.55, 3.02, 35.37], [3.3, 2.71, 35.02], [3.3, 6.71, 35.01], [0.17, 0.91, 35.0], [0.18, 4.92, 35.03], [5.55, 7.03, 34.65], [4.02, 4.91, 33.9], [1.64, 1.37, 33.85], [4.42, 1.35, 33.48], [1.27, 4.91, 33.45], [2.7, 7.07, 32.63], [0.53, 6.77, 32.35], [0.48, 2.78, 32.43], [2.98, 4.88, 32.2], [2.98, 0.99, 32.21], [2.68, 3.01, 31.99], [1.08, 0.84, 31.38], [4.22, 5.32, 30.71], [1.52, 5.39, 30.86], [3.78, 0.89, 30.41], [5.61, 2.92, 30.12], [2.77, 2.63, 29.08], [3.24, 6.8, 29.38], [0.06, 1.03, 29.79], [0.18, 4.77, 29.73], [5.39, 7.21, 29.15], [1.5, 1.04, 28.46], [1.16, 4.44, 28.17]], "largest_force_eV_per_A": 0.066}, "notes_on_the_results": {"warnings": ["The slab of BiFeO₃ carries a field, by which its levels are put 0.14 eV higher at the interface than in its middle. The values are less sure for that.", "BiFeO₃'s bare levels, and so the dipole, are those of its partly filled plane, and may be far from a real surface's. So may the line-up, where the crystals hardly bond.", "Alone, the slab of BiFeO₃ has rearranged, moving an atom of O by 2.7 Å. Its bare levels are that slab's, and the work is measured against it.", "The joined cell is the search's own, and wasn't started again from the lower bare film, so it may not be the lowest. A lower one would have a higher work, and could have another line-up and dipole.", "The comparison with measurements had each search's own bare slabs and joined cell, so it doesn't test a work that is found this way."]}, "run_times": ["structure search with the learned potential PET-MAD and D3 (114 atoms): 526 s on 16 vCPUs (Intel Xeon).", "r²SCAN+rVV10 potentials and edges of a bulk crystal in our DFT code, 2 runs (4 to 10 atoms): 5 to 40 s each on 16 vCPUs (AMD EPYC).", "HSE06 band edges of a bulk crystal in our DFT code, 2 runs (4 to 10 atoms): 8 to 28 s each on 16 vCPUs (AMD EPYC).", "r²SCAN+rVV10 relaxation of a slab in our DFT code, 7 runs (44 to 114 atoms): 40 to 960 s each on 16 vCPUs (Intel Xeon).", "r²SCAN+rVV10 single point of a slab in our DFT code, 6 runs (44 to 114 atoms): 32 to 425 s each on 16 vCPUs (Intel Xeon).", "r²SCAN+rVV10 single point of a slab in our DFT code (114 atoms): 173 s on 60 vCPUs (Intel Xeon).", "r²SCAN+rVV10 relaxation of the film that starts from the table's slab in our DFT code (70 atoms): 630 s on 16 vCPUs (Intel Xeon).", "r²SCAN+rVV10 single point of the film that starts from the table's slab in our DFT code (70 atoms): 213 s on 16 vCPUs (Intel Xeon).", "HSE06 band edges of InGaP₂, at listed points and over the zone, in our DFT code (4 atoms): 10 s on 16 vCPUs (Intel Xeon).", "HSE06 band edges of BiFeO₃, at listed points and over the zone, in our DFT code (10 atoms): 37 s on 16 vCPUs (Intel Xeon)."]}